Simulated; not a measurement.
{"material": "P6₃/mmc Cd(0001) on P6₃mc CdSe(0001)A", "family": "metals on semiconductors and insulators", "design": {"substrate": "CdSe", "film": "Cd", "fit": 1}, "method": "One abrupt interface between two stoichiometric slabs in vacuum, at 0 K, with the film strained to the substrate. Indices are on the axes of each space group's standard setting. Each crystal was relaxed beforehand in r²SCAN+rVV10 in VASP. The learned potential PET-MAD ranked its faces and endings, and with D3 chose the arrangement, and but for magnetic metals and some other magnets set the film's thinning and inner displacements and each slab's far face, which DFT holds as they are. r²SCAN+rVV10 in our DFT code (PAW, 480 eV, dipole correction) relaxed up to 6 Å on each side of the interface, and the same atoms of each slab alone, for up to three pairs of endings. The values are those of the pair with the highest work of separation less the cost of its two cuts, which is the potential's less what the bare slabs gain in DFT. Band edges are those of the unstrained bulk crystals in HSE06, plus any spin–orbit shift from r²SCAN in VASP, lined up by the atoms' potentials in each slab's middle, and followed to the interface along any field there.", "check_against_measurements": {"summary": "The barriers were compared with published measurements on 249 pairs, whatever face was measured and with a pair's two barriers related by its measured gap, and were 0.45 eV off for electrons and 0.53 for holes (root mean square), with the largest misses on wide gaps. Their differences between two substrates under one metal beat predicting none, though for electrons only narrowly without the gaps of over 5 eV, but those between two metals on one substrate didn't: they were 0.44 eV off against 0.38, though 70% of those measured at 0.2 eV or more had the right sign. The works were compared with those of 62 pairs, mostly from liquid drops on ceramics or glass and then raised by 28% (the median by which the solid metals' calculated surface energies exceed their liquids' measured surface tensions), and were 0.76 J/m² too high on average, most of all on nitrides, SiC and diamond, and their differences were worse than predicting none (1.04 against 0.54 J/m²). The dipole is unchecked. Where two metals' barriers were calculated to differ by 0.65 eV or more, the measured difference was typically a third of that, so a ranking of metals is the calculation's, and may not hold in real contacts. The 25 electron barriers that were calculated at 0.6 eV or less, with 1.5 eV or more for holes, were 0.5 eV too low on average. About a fifth of the library was added after this comparison: most of its magnets, ordered alloys and semimetals, every crystal of over 24 atoms, and those with Pr, Nd or a noble gas. Eleven electron barriers with those metals, seven of them Cr's, were then 0.77 eV off, or 0.43 without Cr on BN, which was 2.2 eV too low. Three more were stopped unfinished.", "properties": {"electron barrier": {"bar": "missed, with an error in a change of substrate of 0.63 eV, against a bar of 0.40 and 1.31 for predicting no change", "least_change_taken_as_resolved": "0.65 eV"}, "hole barrier": {"bar": "missed, with an error in a change of substrate of 0.80 eV, against a bar of 0.40 and 1.71 for predicting no change", "least_change_taken_as_resolved": "0.8 eV"}}, "failed": {"a barrier's change between two metals on one substrate": "an error of 0.44 eV, against a bar of 0.40 and 0.38 for predicting no change", "work of separation": "an error in a change of 1.04 J/m², against a bar of 0.45 and 0.54 for predicting no change"}}, "known_limit": "Against measurements of liquid metals on crystals with a gap, this method's works of separation did worse than predicting no change. They are those of ideal, clean faces, and can be many times the measured ones, above all on diamond, SiC and nitrides.", "warnings": ["Nothing tests how far the two crystals would react in time, or whether this interface could be grown. Other faces, endings or oxygen contents can give very different values."], "caution": "Some of these results are doubtful; see the notes after them.", "substrate": {"formula": "CdSe", "space_group": "P6_3mc", "lattice_lengths_A": [4.328, 4.328, 7.049], "face": "(0001)A", "cells_in_the_ending": 4, "outer_planes_before_relaxing": "Cd₃, Se₄ at 0.9 Å", "on_the_relaxed_bare_face": "each element's outermost atom lies at a depth of 0.0 Å for Se and 0.0 Å for Cd", "hse06_gap_eV": 1.46, "r2scan_rvv10_gap_without_spin_orbit_coupling_eV": 1.08, "spin_orbit_coupling_included": true, "bare_ionisation_energy_eV": 5.75, "bare_electron_affinity_eV": 4.29}, "film": {"formula": "Cd", "space_group": "P6_3/mmc", "lattice_lengths_A": [2.981, 2.981, 5.549], "face": "(0001)", "cells_in_the_ending": 1, "outer_planes_before_relaxing": "Cd, Cd at 2.8 Å", "note": "The lattice lengths are the unstrained crystal's, and the bare levels the strained film's.", "bare_work_function_eV": 3.99}, "fit": "9 cells of Cd(0001) on 4 of CdSe(0001)A, with [1-210] along [11-20], in 64.9 Å² and 101 atoms; the film is strained by −3.2% and −3.2% in the plane and +6.7% along its normal", "values": {"electron_barrier_eV": 0.23, "hole_barrier_eV": 1.23, "work_of_separation_J_per_m2": 0.53, "shortest_distance_across_A": 2.99, "interface_dipole_eV": -0.52}, "standard_errors": {"electron_barrier_eV": 0.2, "hole_barrier_eV": 0.2, "interface_dipole_eV": 0.2}, "definitions": {"electron_barrier_eV": "The substrate's conduction edge less the Fermi level.", "hole_barrier_eV": "The Fermi level less the substrate's valence edge.", "work_of_separation_J_per_m2": "The energy to part the interface into two relaxed slabs, with the film still strained.", "shortest_distance_across_A": "The shortest distance between an atom of the substrate and one of the film.", "interface_dipole_eV": "How far joining raises the film's levels against the substrate's, from where a common vacuum level puts them.", "standard_errors": "Rough allowances for tied endings, a field in a slab, charge in r²SCAN's bands or a semimetal's gap on the k-mesh. They aren't statistical, and leave out the method's own error."}, "search": ["the learned potential PET-MAD, with D3's dispersion, relaxed 32 placings of 2 pairs of endings, and has a work of separation of 0.63 J/m² for this one", "CdSe(0001)A is made neutral by a partly filled outer plane, and ends, before relaxing and in 4 cells of its face, in Cd₃, Se₄ at 0.9 Å", "Cd ends, before relaxing and in one cell of its face, in Cd, Cd at 2.8 Å"], "other_endings": ["in the same DFT with CdSe ending in Se, Cd₄ at 2.7 Å, which ranks 0.30 J/m² behind: electron barrier 0.06 eV, hole barrier 1.40 eV, dipole −0.81 eV and work of separation 0.53 J/m², with a bare ionisation energy of 6.20 eV for CdSe and Cd–Se nearest across (its joined cell's furthest atom, of Se, moved 2.49 Å; less sure, for charge in r²SCAN's own bands, a rearranged joined cell and a rearranged bare slab)"], "bonding": "shortest distance across 2.99 Å (Cd–Se, the film's atom first); contacts within 1.17 times their covalent radii and 0.7 Å of both atoms' shortest: Cd–Se 3.1 per nm² at 2.99–3.07 Å, Cd–Cd 9.2 per nm² at 3.09–3.16 Å", "structure": {"cell_A": [[8.657, 0.0, 0.0], [-4.328, 7.497, 0.0], [0.0, 0.0, 50.4]], "symbols": "Cd Se Se Se Se Cd Cd Cd Cd Se Se Se Se Cd Cd Cd Cd Se Se Se Se Cd Cd Cd Cd Se Se Se Se Cd Cd Cd Cd Se Se Se Se Cd Cd Cd Cd Se Se Se Se Cd Cd Cd Cd Se Se Se Se Cd Cd Cd Cd Cd Cd Cd Cd Cd Cd Cd Cd Cd Cd Cd Cd Cd Cd Cd Cd Cd Cd Cd Cd Cd Cd Cd Cd Cd Cd Cd Cd Cd Cd Cd Cd Cd Cd Cd Cd Cd Cd Cd Cd Cd Cd Cd Cd", "substrate_atoms": 56, "positions_from_the_learned_potential_A": [[6.49, 3.73, 6.58], [6.5, 1.34, 7.61], [4.42, 4.94, 7.61], [2.17, 1.25, 7.37], [-0.09, 4.95, 7.59], [2.17, 6.24, 8.27], [4.15, 2.38, 8.58], [-2.16, 6.46, 8.58], [0.19, 2.4, 8.57], [2.16, 6.25, 10.99], [4.32, 2.49, 11.2], [-2.16, 6.26, 11.2], [0.01, 2.49, 11.19], [6.49, 1.25, 12.0], [4.33, 5.0, 12.0], [2.16, 1.25, 12.0], [0.0, 5.0, 12.0], [6.49, 1.25, 14.65], [4.33, 5.0, 14.65], [2.16, 1.25, 14.65], [0.0, 5.0, 14.65], [2.16, 6.25, 15.52], [4.33, 2.5, 15.52], [-2.16, 6.25, 15.52], [0.0, 2.5, 15.52], [2.16, 6.25, 18.18], [4.33, 2.5, 18.18], [-2.16, 6.25, 18.18], [0.0, 2.5, 18.18], [6.49, 1.25, 19.05], [4.33, 5.0, 19.05], [2.16, 1.25, 19.05], [0.0, 5.0, 19.05], [6.49, 1.25, 21.7], [4.33, 5.0, 21.7], [2.16, 1.25, 21.7], [0.0, 5.0, 21.7], [2.16, 6.25, 22.57], [4.33, 2.5, 22.57], [-2.16, 6.25, 22.57], [0.0, 2.5, 22.57], [2.15, 6.24, 25.21], [4.36, 2.51, 25.25], [-2.18, 6.22, 25.24], [-0.05, 2.52, 25.25], [6.49, 1.2, 26.13], [4.3, 5.01, 26.12], [2.16, 1.26, 25.94], [0.01, 5.02, 26.12], [6.47, 1.11, 28.81], [4.14, 5.12, 28.78], [2.14, 1.24, 28.63], [0.14, 5.12, 28.78], [4.36, 2.57, 29.37], [-2.19, 6.15, 29.42], [-0.07, 2.58, 29.38], [5.03, 1.42, 43.82], [5.03, 3.09, 40.87], [5.03, 1.42, 37.91], [5.02, 3.08, 35.12], [5.04, 1.42, 32.17], [-2.18, 3.92, 43.82], [-2.18, 5.59, 40.87], [-2.19, 3.92, 37.91], [-2.19, 5.59, 35.09], [-2.2, 3.97, 32.26], [-0.74, 6.42, 43.82], [3.59, 0.59, 40.87], [-0.74, 6.42, 37.91], [3.58, 0.59, 34.96], [-0.68, 6.47, 32.19], [-0.74, 1.42, 43.82], [-0.74, 3.09, 40.87], [-0.74, 1.42, 37.91], [-0.73, 3.08, 35.14], [-0.77, 1.42, 32.17], [0.7, 3.92, 43.82], [0.71, 5.59, 40.87], [0.7, 3.92, 37.91], [0.71, 5.58, 34.95], [0.72, 4.02, 32.11], [2.14, 6.42, 43.82], [6.48, 0.59, 40.87], [2.14, 6.42, 37.91], [6.47, 0.57, 34.8], [2.12, 6.38, 30.66], [2.14, 1.42, 43.82], [2.15, 3.09, 40.87], [2.14, 1.42, 37.91], [2.15, 3.08, 34.82], [2.13, 1.45, 31.69], [3.59, 3.92, 43.82], [3.59, 5.59, 40.87], [3.59, 3.92, 37.91], [3.57, 5.59, 34.96], [3.54, 4.02, 32.09], [-3.63, 6.42, 43.82], [0.71, 0.59, 40.87], [-3.63, 6.42, 37.91], [0.7, 0.59, 34.96], [-3.71, 6.47, 32.18]], "relaxed_positions_A": [[6.49, 3.73, 6.58], [6.5, 1.34, 7.61], [4.42, 4.94, 7.61], [2.17, 1.25, 7.37], [-0.09, 4.95, 7.59], [2.17, 6.24, 8.27], [4.15, 2.38, 8.58], [-2.16, 6.46, 8.58], [0.19, 2.4, 8.57], [2.16, 6.25, 10.99], [4.32, 2.49, 11.2], [-2.16, 6.26, 11.2], [0.01, 2.49, 11.19], [6.49, 1.25, 12.0], [4.33, 5.0, 12.0], [2.16, 1.25, 12.0], [0.0, 5.0, 12.0], [6.49, 1.25, 14.65], [4.33, 5.0, 14.65], [2.16, 1.25, 14.65], [0.0, 5.0, 14.65], [2.16, 6.25, 15.52], [4.33, 2.5, 15.52], [-2.16, 6.25, 15.52], [0.0, 2.5, 15.52], [2.16, 6.25, 18.18], [4.33, 2.5, 18.18], [-2.16, 6.25, 18.18], [0.0, 2.5, 18.18], [6.49, 1.25, 19.05], [4.33, 5.0, 19.05], [2.16, 1.25, 19.05], [0.0, 5.0, 19.05], [6.49, 1.25, 21.7], [4.33, 5.0, 21.7], [2.16, 1.25, 21.7], [0.0, 5.0, 21.7], [2.16, 6.25, 22.57], [4.33, 2.5, 22.57], [-2.16, 6.25, 22.57], [0.0, 2.5, 22.57], [2.14, 6.25, 25.2], [4.35, 2.53, 25.23], [-2.18, 6.23, 25.23], [-0.05, 2.52, 25.23], [6.47, 1.22, 26.15], [4.28, 5.03, 26.14], [2.15, 1.27, 25.98], [-0.0, 5.02, 26.15], [6.49, 1.11, 28.81], [4.13, 5.15, 28.79], [2.16, 1.27, 28.66], [0.16, 5.14, 28.79], [4.4, 2.61, 29.4], [-2.18, 6.16, 29.42], [-0.07, 2.6, 29.44], [5.02, 1.43, 43.61], [5.02, 3.09, 40.65], [5.01, 1.43, 37.69], [5.01, 3.1, 34.96], [5.05, 1.37, 32.16], [-2.2, 3.93, 43.61], [-2.19, 5.59, 40.65], [-2.2, 3.93, 37.69], [-2.2, 5.59, 34.94], [-2.17, 3.91, 32.15], [-0.75, 6.43, 43.61], [3.58, 0.59, 40.65], [-0.76, 6.43, 37.69], [3.56, 0.6, 34.85], [-0.69, 6.42, 32.16], [-0.75, 1.43, 43.61], [-0.75, 3.09, 40.65], [-0.76, 1.43, 37.69], [-0.75, 3.09, 34.95], [-0.78, 1.34, 32.19], [0.69, 3.93, 43.61], [0.69, 5.59, 40.65], [0.69, 3.93, 37.69], [0.7, 5.6, 34.87], [0.74, 3.98, 32.17], [2.13, 6.43, 43.61], [6.46, 0.59, 40.65], [2.13, 6.43, 37.69], [6.46, 0.58, 34.82], [2.12, 6.4, 30.83], [2.13, 1.43, 43.61], [2.13, 3.09, 40.65], [2.13, 1.43, 37.69], [2.13, 3.09, 34.8], [2.13, 1.42, 31.72], [3.57, 3.93, 43.61], [3.58, 5.59, 40.65], [3.57, 3.93, 37.69], [3.55, 5.6, 34.87], [3.56, 3.96, 32.1], [-3.64, 6.43, 43.61], [0.69, 0.59, 40.65], [-3.64, 6.43, 37.69], [0.69, 0.6, 34.87], [-3.69, 6.42, 32.14]], "largest_force_eV_per_A": 0.023}, "notes_on_the_results": {"warnings": ["Alone, the slab of CdSe carries a field, by which its bare levels were moved 0.18 eV.", "CdSe's bare levels, and so the dipole, are those of its partly filled plane, and may be far from a real surface's. So may the line-up, where the crystals hardly bond.", "The Fermi level has reached r²SCAN's own conduction band, whose carriers hold it back, so the barriers are less sure. The edges are read just behind the relaxed atoms."]}, "run_times": ["structure search with the learned potential PET-MAD and D3 (101 atoms): 260 s on 16 vCPUs (AMD EPYC).", "r²SCAN+rVV10 potentials and edges of a bulk crystal in our DFT code (4 atoms): 6 s on 16 vCPUs (AMD EPYC).", "HSE06 band edges of a bulk crystal in our DFT code (4 atoms): 26 s on 16 vCPUs (Intel Xeon).", "r²SCAN+rVV10 relaxation of a slab in our DFT code, 5 runs (45 to 101 atoms): 43 to 385 s each on 16 vCPUs (AMD EPYC, Intel Xeon).", "r²SCAN+rVV10 single point of a slab in our DFT code, 5 runs (45 to 101 atoms): 67 to 2,723 s each on 16 vCPUs (Intel Xeon)."]}